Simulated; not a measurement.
{"formula": "Be2(PO4)(OH)·2H2O", "space_group": "P2_1/c", "property": "Bader charges", "method": {"name": "r²SCAN+rVV10, with Bader's analysis of the density", "program": "our DFT code", "known_error": "In our tests on over 100 crystals, our DFT code's and VASP's mean charges of an element differed by 0.01 e in the median, and by about 0.3 e at most, in perchlorates, where our DFT code's match a calculation with all the electrons."}, "notes": ["Sites are numbered by element in the order of the structure's list, and are given only where an element's atoms differ by 0.05 e or more.", "A Bader charge is not an oxidation state: in a salt it's usually smaller, and in an alloy it also counts how the atoms share the space.", "Our own script averages the atoms' charges, and gives any maximum of the density on a bond between two like atoms of a non-metal or metalloid to those atoms.", "The remaining notes are on the crystal's structure and ground state.", "The gap in r²SCAN+rVV10 is typically 20 to 30% too narrow, by our tests."], "caution": "The crystal's structure or ground state is in some doubt; see the notes after the results.", "structure": {"cell": {"a": 6.283, "b": 10.988, "c": 8.737, "beta": 117.84}, "sites": [["Be", "4e", 0.0736, 0.1994, 0.0542], ["Be", "4e", 0.3153, 0.0752, 0.6267], ["H", "4e", 0.2008, 0.0202, 0.9812], ["H", "4e", 0.2378, 0.1899, 0.7966], ["H", "4e", 0.3071, 0.5347, 0.8612], ["H", "4e", 0.2997, 0.659, 0.7624], ["H", "4e", 0.4255, 0.0885, 0.125], ["P", "4e", 0.083, 0.6176, 0.2072], ["O", "4e", 0.0886, 0.7462, 0.1398], ["O", "4e", 0.0944, 0.6233, 0.3867], ["O", "4e", 0.152, 0.0548, 0.4202], ["O", "4e", 0.2316, 0.1964, 0.6845], ["O", "4e", 0.2612, 0.102, 0.0279], ["O", "4e", 0.3041, 0.5451, 0.2289], ["O", "4e", 0.4052, 0.5919, 0.8328]], "relaxed_in": "r²SCAN+rVV10", "starting_structure": "a guess, made by putting other elements into another crystal's structure, and relaxing or resizing it with learned potentials"}, "values": {"mean_charges_e": {"Be": 1.77, "H": 0.65, "P": 3.9, "O": -1.53}, "charges_of_unlike_sites_e": {"O1": -1.61, "O2": -1.62, "O3": -1.62, "O4": -1.49, "O5": -1.35, "O6": -1.61, "O7": -1.38}, "mean_basin_volumes_Å3": {"Be": 1.4, "H": 1.7, "P": 2.7, "O": 16.7}}, "ground_state": {"method": "r²SCAN+rVV10", "program": "our DFT code", "energy_above_hull_meV_per_atom": 0, "magnetic_order": "none"}, "notes_on_the_results": {"notes": ["The basins leave out 2% of the cell, where the density is under 0.001 electrons per bohr³.", "The remaining notes are on the crystal's structure and ground state.", "Learned potentials relaxed some other structures of this formula and put them higher, and DFT didn't calculate them, so one may still be lower."]}, "run_times": {"this_property": ["Our DFT code, r²SCAN+rVV10 single point with Bader charges (60 atoms, 90 k-points): 50 s on 16 vCPUs (Intel Xeon)."]}}